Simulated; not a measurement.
{"property": "segregation of a dopant, solute or vacancy to a planar fault", "host": "CdTe", "host_structure": "zinc-blende", "fault": "coherent twin boundary on (1 1 1)", "guest": "interstitial H, at a charge of +1", "series": ["Interstitials at the coherent twin boundary on (1 1 1) in zinc-blende CdTe"], "definition": "A segregation energy is that of the cell with the guest at a site, less that with it at the reference, 7.4 Å from the fault's middle. A negative one means that the fault binds the guest. The twin is a rotated one, which keeps the crystal's polarity. The cell has a uniform background of opposite charge, and no free carriers. The record is for this charge alone, which needn't be the stable one. The fault is polar: in r²SCAN an electron's potential energy steps by +0.008 eV across it, as the height rises towards the cation face. So a positive guest lies 0.008 eV higher anywhere below the fault, until free carriers screen the step. Its energies are shifted to count from the crystal on the other side, with the repeated cell's own field taken out. Every method takes r²SCAN's step, so they agree more than they otherwise would.", "method": "r²SCAN, with plane waves and PAW, in a fixed periodic cell of 240 sites, in which the faults lie 19 Å apart and the guest 16.1 Å from its images. The learned potential PET-MAD, which knows no charge, relaxed 25 starts, in the empty spheres and bonds near the fault and far from it. r²SCAN relaxed every atom from 16 starts, among them the potential's lowest forms, shaken and without symmetry. The plane waves faded out smoothly about a cutoff of 510 eV, with Gaussian smearing of 0.01 eV, and energies are taken to zero width. The k-mesh was 2×2×1, shifted off Γ. The DFT code's search for lower electronic states ran on each final structure, and included magnetic ones. HSE06 and PBEsol repeated the main sites as single points on r²SCAN's structures, at 480 and 480 eV. The structures were scaled by 0.990 for PBEsol, which brings the pure host to that functional's own volume. There is no spin–orbit coupling, and no vibration or temperature. Neighbours are listed out to 3.46 Å, or to 1.22 times the nearest one's distance if that is more.", "known_errors": "No segregation energy has been checked against a measurement. Wider or longer cells moved ten guests' energies by 0.003 eV (3%) on average, and at most by 0.019. A search with about three times the starts, and harder shakes, changed one of 32 cases drawn at random by over 0.01 eV: an interstitial H, by 0.08. None of those guests had a lone pair.", "segregation_energy_on_the_lowest_site_found_in_the_fault's_own_layers_eV": {"r2SCAN": -0.008, "HSE06": -0.006, "PBEsol": -0.011}, "agreement": "A method is within 0.01 of zero, so the sign is unsure. They span 0.005, or 60% of their mean size.", "lowest_site_near_the_fault": {"height_ang": 3.94, "segregation_energy_eV": {"r2SCAN": -0.017, "HSE06": -0.022, "PBEsol": -0.014}}, "sites": [{"height_ang": 0.17, "segregation_energy_eV": {"r2SCAN": -0.008, "HSE06": -0.006, "PBEsol": -0.011}, "r2SCAN": {"neighbours_ang": "1 Te at 1.675, 1 Cd at 2.339", "bader_charge_e": -0.24, "gap_on_a_mesh_that_misses_the_band_edges_eV": 1.63}}, {"height_ang": 0.64, "segregation_energy_eV": {"r2SCAN": 0.138}, "r2SCAN": {"neighbours_ang": "1 Te at 1.663, 1 Cd at 3.033, 2 Cd at 3.117, 2 Te at 3.289", "bader_charge_e": -0.18, "gap_on_a_mesh_that_misses_the_band_edges_eV": 1.64}}, {"height_ang": 1.82, "segregation_energy_eV": {"r2SCAN": 0.016}, "r2SCAN": {"neighbours_ang": "1 Te at 1.672, 1 Cd at 2.339", "bader_charge_e": -0.23, "gap_on_a_mesh_that_misses_the_band_edges_eV": 1.62}}, {"height_ang": -1.96, "segregation_energy_eV": {"r2SCAN": 0.006}, "r2SCAN": {"neighbours_ang": "1 Te at 1.674, 1 Cd at 2.340", "bader_charge_e": -0.24, "gap_on_a_mesh_that_misses_the_band_edges_eV": 1.62}}, {"height_ang": -3.63, "segregation_energy_eV": {"r2SCAN": 0.015}, "r2SCAN": {"neighbours_ang": "1 Te at 1.673, 1 Cd at 2.333", "bader_charge_e": -0.24, "gap_on_a_mesh_that_misses_the_band_edges_eV": 1.62}}, {"height_ang": 3.94, "segregation_energy_eV": {"r2SCAN": -0.017, "HSE06": -0.022, "PBEsol": -0.014}, "r2SCAN": {"neighbours_ang": "1 Te at 1.672, 1 Cd at 2.410", "bader_charge_e": -0.23, "gap_on_a_mesh_that_misses_the_band_edges_eV": 1.64}}, {"height_ang": 5.62, "segregation_energy_eV": {"r2SCAN": 0.004}, "r2SCAN": {"neighbours_ang": "1 Te at 1.674, 1 Cd at 2.334", "bader_charge_e": -0.24, "gap_on_a_mesh_that_misses_the_band_edges_eV": 1.63}}, {"height_ang": 7.19, "segregation_energy_eV": {"r2SCAN": 0.156}, "r2SCAN": {"neighbours_ang": "1 Te at 1.662, 3 Cd at 3.055, 3 Te at 3.270", "bader_charge_e": -0.18, "gap_on_a_mesh_that_misses_the_band_edges_eV": 1.64}}, {"height_ang": -7.4, "role": "the reference", "stands_at_eV": 0.008, "r2SCAN": {"neighbours_ang": "1 Te at 1.674, 1 Cd at 2.342", "bader_charge_e": -0.24, "gap_on_a_mesh_that_misses_the_band_edges_eV": 1.63}}, {"height_ang": 9.4, "segregation_energy_eV": {"r2SCAN": 0.005}, "r2SCAN": {"neighbours_ang": "1 Te at 1.674, 1 Cd at 2.333", "bader_charge_e": -0.24, "gap_on_a_mesh_that_misses_the_band_edges_eV": 1.62}}], "clean_fault_r2SCAN": {"energy_mJ_per_m2": 4.6, "expansion_along_the_normal_ang": 0.01, "volume_for_each_site_ang3": 35.27}, "perfect_crystal_r2SCAN": {"space_group": "F-43m (216)", "unstrained_cell_to_which_the_indices_refer": {"a_ang": 6.558, "b_ang": 6.558, "c_ang": 6.558, "alpha": 90.0, "beta": 90.0, "gamma": 90.0}, "bulk_modulus_at_fixed_shape_and_sites_GPa": 40, "unstrained_gap_eV": 1.17}, "structures_r2SCAN": {"about": "The atoms are those nearest the guest, in Å from it, with z along the fault's normal.", "cell_ang": [[13.911, -8.031, 0.0], [0.0, 16.063, 0.0], [0.0, 0.0, 37.88]], "at_a_height_of_0.17_ang": ["H 0.000 0.000 0.000", "Te -0.002 -0.001 1.675", "Cd -0.002 -0.001 -2.339", "Cd 2.485 1.435 2.279", "Cd -0.002 -2.874 2.279", "Cd -2.490 1.435 2.279", "Te 2.385 1.377 -2.582", "Te -0.002 -2.757 -2.582", "Te -2.388 1.377 -2.582", "Te 2.315 4.041 1.239", "Te 4.656 -0.016 1.239", "Te 2.340 -4.028 1.240", "Te -2.319 4.041 1.240", "Te -2.345 -4.028 1.240", "Te -4.661 -0.016 1.240", "Cd 2.305 4.066 -1.604", "Cd 4.674 -0.037 -1.605", "Cd 2.367 -4.032 -1.604", "Cd -2.309 4.066 -1.604", "Cd -2.370 -4.033 -1.604", "Cd -4.678 -0.036 -1.604"], "at_the_reference": ["H 0.000 0.000 0.000", "Te 0.001 0.002 1.674", "Cd 0.002 0.004 -2.342", "Cd -2.488 -1.434 2.281", "Cd 2.489 -1.434 2.281", "Cd 0.001 2.876 2.279", "Te 0.002 -2.751 -2.577", "Te -2.385 1.381 -2.576", "Te 2.388 1.382 -2.577", "Te -2.317 -4.037 1.235", "Te 2.319 -4.037 1.235", "Te -4.657 0.015 1.235", "Te 4.658 0.015 1.235", "Te 2.341 4.030 1.235", "Te -2.339 4.030 1.235", "Cd -2.373 -4.022 -1.604", "Cd 2.376 -4.022 -1.603", "Cd -4.672 -0.040 -1.604", "Cd 4.676 -0.040 -1.604", "Cd -2.298 4.073 -1.604", "Cd 2.301 4.073 -1.604"]}, "run_times": ["r²SCAN relaxation of the perfect crystal, in the DFT code (2 atoms): 9 s on 8 vCPUs (AMD EPYC).", "r²SCAN relaxation of a fault, with single points of it and of the perfect crystal, in the DFT code, 2 runs (20 to 36 atoms): 92 to 257 s each on 16 vCPUs (AMD EPYC).", "a search of a guest's sites and forms on the learned potential PET-MAD (240 atoms): 232 s on 16 vCPUs (AMD EPYC).", "r²SCAN runs of the wide cell without a guest, in the DFT code, 2 runs (240 atoms): 117 to 356 s each on 16 vCPUs (AMD EPYC).", "r²SCAN relaxation and single point of a guest at one site, in the DFT code, 15 runs (241 atoms): 869 to 3,229 s each on 32 vCPUs (AMD EPYC, Intel Xeon).", "r²SCAN relaxation and single point of a guest at one site, in the DFT code (241 atoms): 59 s on one H100.", "HSE06 single points on r²SCAN's structures, in the DFT code (241 atoms): 270 s on one H200.", "PBEsol search for the perfect crystal's volume, in the DFT code (2 atoms): 4 s on 8 vCPUs (AMD EPYC).", "PBEsol single points on r²SCAN's structures, in the DFT code, 3 runs (241 atoms): 434 to 530 s each on 32 vCPUs (AMD EPYC)."]}